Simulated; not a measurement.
{"series": "Single impacts of Ar at 35 eV on a monolayer of WSe₂, along the normal", "what_changes": "the aim", "about": "These values are gathered from the members' own records, and the series may have further members that aren't given here. A pair of members is compared in the methods that have both. The methods disagree on it if two put it in opposite orders, each by more than any stated margin, and it's otherwise too close to tell if one is within that margin. Signs are counted likewise. A percentage is null where the mean size is within the margin. Agreement between methods doesn't show that they're right.", "quantities": [{"quantity": "the share of its energy that the projectile takes away, in %", "methods_and_checks": ["Each value is from one trajectory of a neutral atom into a slab at rest, by Born–Oppenheimer dynamics in VASP in the functional that is named. It hasn't been checked against measurements. The periodic cells are small, which can change what leaves and the damage. Such cells were tested against much larger ones with Ar, on a learned potential. Where either cell lost an atom off its top, both lost as many in about 70%. The counts of broken bonds differed by 28% of their mean. Bonds are judged by distance."], "members": [{"member": "a point 0.1 Å from the highest W atom", "note": "In r²SCAN: The Ar is reflected, and keeps 10.85 eV (31.0% of its energy). Knocked out through the back: WSe₃. Once relaxed, atoms of the slab that have moved by over 1 Å: 1 Se (it began level with the host's top), of which 1 took a like atom's place. The furthest move is 2.63 Å. Bonds between its remaining atoms that are broken: none. New ones: none. Its own record lists a doubt.", "r²SCAN": 31.0}, {"member": "a point 0.1 Å from the highest atom, which is Se", "note": "In r²SCAN: The Ar is reflected, and keeps 4.65 eV (13.3% of its energy). Knocked out through the back: Se. Once relaxed, the slab's remaining atoms are within 0.2 Å of their places, and no bond between them is broken or new. Its own record lists a doubt.", "r²SCAN": 13.3}, {"member": "a point 0.1 Å from the middle of the widest gap between the top atoms", "note": "In r²SCAN: The Ar goes right through the slab, and keeps 10.46 eV (29.9% of its energy). Nothing else leaves within 384 fs. No bond is left broken or new.", "r²SCAN": 29.9, "PBEsol": 13.8, "RPBE": 31.6}, {"member": "point 1 of an evenly scattered sequence", "note": "In r²SCAN: The Ar is reflected, and keeps 9.33 eV (26.7% of its energy). Knocked out through the back: Se. Once relaxed, atoms of the slab that have moved by over 1 Å: 1 Se (it began level with the host's top), of which 1 took a like atom's place. The furthest move is 3.50 Å. Bonds between its remaining atoms that are broken: none. New ones: none. Its own record lists a doubt.", "r²SCAN": 26.7}]}, {"quantity": "the projectile's greatest depth beneath the host's highest atom, in Å", "methods_and_checks": ["Each value is from one trajectory of a neutral atom into a slab at rest, by Born–Oppenheimer dynamics in VASP in the functional that is named. It hasn't been checked against measurements."], "members": [{"member": "a point 0.1 Å from the highest W atom", "note": "Its own record lists a doubt.", "r²SCAN": 0.09}, {"member": "a point 0.1 Å from the highest atom, which is Se", "note": "Its own record lists a doubt.", "r²SCAN": -1.25}, {"member": "a point 0.1 Å from the middle of the widest gap between the top atoms", "note": "It goes right through the slab."}, {"member": "point 1 of an evenly scattered sequence", "note": "Its own record lists a doubt.", "r²SCAN": -1.09}]}, {"quantity": "the greatest kinetic energy of any of the slab's atoms, in eV", "methods_and_checks": ["Each value is from one trajectory of a neutral atom into a slab at rest, by Born–Oppenheimer dynamics in VASP in the functional that is named. It hasn't been checked against measurements."], "members": [{"member": "a point 0.1 Å from the highest W atom", "note": "Its own record lists a doubt.", "r²SCAN": 5.79}, {"member": "a point 0.1 Å from the highest atom, which is Se", "note": "Its own record lists a doubt.", "r²SCAN": 22.75}, {"member": "a point 0.1 Å from the middle of the widest gap between the top atoms", "r²SCAN": 2.53, "PBEsol": 2.66, "RPBE": 2.56}, {"member": "point 1 of an evenly scattered sequence", "note": "Its own record lists a doubt.", "r²SCAN": 17.53}]}, {"quantity": "the potential energy at the step with the greatest force on the projectile, in eV", "methods_and_checks": ["Single points in VASP on structures from one r²SCAN trajectory for each member, counted from the slab at rest and the projectile far away. All the methods share those structures, and what an impact leaves is partly chance, so their agreement doesn't make a jump between members a trend. No such energy has been checked against a measurement."], "members": [{"member": "a point 0.1 Å from the highest W atom", "note": "Its own record lists a doubt.", "r²SCAN": 26.71, "r²SCAN+rVV10": 26.5, "PBEsol": 25.0, "RPBE": 27.2}, {"member": "a point 0.1 Å from the highest atom, which is Se", "note": "Its own record lists a doubt.", "r²SCAN": 23.59, "r²SCAN+rVV10": 23.42, "PBEsol": 22.8, "RPBE": 24.06}, {"member": "a point 0.1 Å from the middle of the widest gap between the top atoms", "r²SCAN": 12.72, "r²SCAN+rVV10": 12.53, "PBEsol": 11.66, "RPBE": 13.11}, {"member": "point 1 of an evenly scattered sequence", "note": "Its own record lists a doubt.", "r²SCAN": 21.42, "r²SCAN+rVV10": 21.25, "PBEsol": 20.63, "RPBE": 21.95}], "agreement": {"margin": 0.2, "all methods": {"on_each_member's_sign": {"agree": 4, "disagree": 0}, "on_each_pair's_order": {"agree": 6, "disagree": 0}}, "r²SCAN+rVV10 against r²SCAN": {"on_each_member's_sign": {"agree": 4, "disagree": 0}, "on_each_pair's_order": {"agree": 6, "disagree": 0}, "mean_difference": -0.185, "mean_absolute_difference_as_percent_of_the_mean_size": 0.9, "mean_absolute_difference_in_changes_between_members_as_percent_of_their_mean_size": 0.3}, "PBEsol against r²SCAN": {"on_each_member's_sign": {"agree": 4, "disagree": 0}, "on_each_pair's_order": {"agree": 6, "disagree": 0}, "mean_difference": -1.09, "mean_absolute_difference_as_percent_of_the_mean_size": 5.2, "mean_absolute_difference_in_changes_between_members_as_percent_of_their_mean_size": 6.9}, "RPBE against r²SCAN": {"on_each_member's_sign": {"agree": 4, "disagree": 0}, "on_each_pair's_order": {"agree": 6, "disagree": 0}, "mean_difference": 0.47, "mean_absolute_difference_as_percent_of_the_mean_size": 2.2, "mean_absolute_difference_in_changes_between_members_as_percent_of_their_mean_size": 1.0}}}, {"quantity": "the lasting energy of the relaxed slab and of all that left it, in eV", "methods_and_checks": ["Single points in VASP on structures from one r²SCAN trajectory for each member, counted from the slab at rest and the projectile far away. All the methods share those structures, and what an impact leaves is partly chance, so their agreement doesn't make a jump between members a trend. No such energy has been checked against a measurement. The periodic cells are small, which can change what leaves and the damage. Such cells were tested against much larger ones with Ar, on a learned potential. Where either cell lost an atom off its top, both lost as many in about 70%. The counts of broken bonds differed by 28% of their mean. Bonds are judged by distance."], "members": [{"member": "a point 0.1 Å from the highest W atom", "note": "One k-point couples the damage to its periodic images, so each method's value includes -0.03 eV, by which a shifted 2×2 mesh changes r²SCAN's on the same structures. Its own record lists a doubt.", "r²SCAN": 11.24, "r²SCAN+rVV10": 12.24, "PBEsol": 12.5, "RPBE": 9.11}, {"member": "a point 0.1 Å from the highest atom, which is Se", "note": "One k-point couples the damage to its periodic images, so each method's value includes -0.01 eV, by which a shifted 2×2 mesh changes r²SCAN's on the same structures. Its own record lists a doubt.", "r²SCAN": 5.33, "r²SCAN+rVV10": 5.59, "PBEsol": 5.95, "RPBE": 4.52}, {"member": "a point 0.1 Å from the middle of the widest gap between the top atoms", "note": "No bond is left broken or new."}, {"member": "point 1 of an evenly scattered sequence", "note": "One k-point couples the damage to its periodic images, so each method's value includes -0.01 eV, by which a shifted 2×2 mesh changes r²SCAN's on the same structures. Its own record lists a doubt.", "r²SCAN": 5.33, "r²SCAN+rVV10": 5.59, "PBEsol": 5.95, "RPBE": 4.53}], "agreement": {"margin": 0.3, "all methods": {"on_each_member's_sign": {"agree": 3, "disagree": 0}, "on_each_pair's_order": {"agree": 2, "disagree": 0, "too_close_to_tell": 1}}, "r²SCAN+rVV10 against r²SCAN": {"on_each_member's_sign": {"agree": 3, "disagree": 0}, "on_each_pair's_order": {"agree": 2, "disagree": 0, "too_close_to_tell": 1}, "mean_difference": 0.507, "mean_absolute_difference_as_percent_of_the_mean_size": 6.9, "mean_absolute_difference_in_changes_between_members_as_percent_of_their_mean_size": 12.5}, "PBEsol against r²SCAN": {"on_each_member's_sign": {"agree": 3, "disagree": 0}, "on_each_pair's_order": {"agree": 2, "disagree": 0, "too_close_to_tell": 1}, "mean_difference": 0.833, "mean_absolute_difference_as_percent_of_the_mean_size": 11.4, "mean_absolute_difference_in_changes_between_members_as_percent_of_their_mean_size": 10.8}, "RPBE against r²SCAN": {"on_each_member's_sign": {"agree": 3, "disagree": 0}, "on_each_pair's_order": {"agree": 2, "disagree": 0, "too_close_to_tell": 1}, "mean_difference": -1.25, "mean_absolute_difference_as_percent_of_the_mean_size": 17.1, "mean_absolute_difference_in_changes_between_members_as_percent_of_their_mean_size": 22.5}}}]}